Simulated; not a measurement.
{"series": "Wet etching by F⁻, with 3 further water molecules: Si(OH)–NHSiH₃, with OH or NHSiH₃ on the centre", "what_changes": "the number of NHSiH₃ groups on the centre", "about": "These values are gathered from the members' own records, and the series may have further members that aren't given here. A pair of members is compared in the methods that have both. The methods disagree on it if two put it in opposite orders, each by more than any stated margin, and it's otherwise too close to tell if one is within that margin. Signs are counted likewise. A percentage is null where the mean size is within the margin. Agreement between methods doesn't show that they're right.", "quantities": [{"quantity": "the free-energy barrier at 25 °C, in kJ/mol, as the largest rise from the separate reactants, their complex or an intermediate", "methods_and_checks": ["Each cluster is a free molecule, whose name gives the bond that breaks after a dash, or as atoms 1 and 2 of its SMILES, and one step's rate isn't a film's etch rate. The functionals' values are def2-TZVPD single points by PySCF 2.15.1, in SMD water unless another continuum is named, on B3LYP-D4's structures, which a learned potential proposed, and with B3LYP-D4's vibrations. Any CCSD(T) is Psi4 1.11's DLPNO, with MP2's correction to the basis limit and ωB97M-V's solvation. The separate reactants are the cluster alone, and the etchant with its waters, each at 1 mol/L but for water, which is pure. Every method's barrier is along the path whose top is the lowest found by ωB97M-V, though it may start from a minimum beside that path, and every method's highest free energy is on that same path, which needn't be the lowest by the other methods. These calculations missed their check against measurements. ωB97M-V's barriers are 13 kJ/mol (17%) off on average for molecules in water, and order 49 of 53 clearly different pairs rightly, but its differences are about as far off as the measured ones are large. Against films' etch rates it's 27 kJ/mol (30%) off for Si, Ge and their compounds, and 44 (54%) too low for metals' oxides. It orders only 24 of 35 clear pairs of films rightly, and wrongly makes nitride faster than silica in dilute HF, and Ge slower than Si in H₂O₂."], "members": [{"member": "Si(OH)₃–NHSiH₃", "note": "Associative.", "ωB97M-V": 64.8, "PBE0-D3(BJ)": 60.4, "r²SCAN-D4": 48.3, "LC-ωPBE-D3(BJ)": 68.7, "CCSD(T)": 68.8, "ωB97M-V in C-PCM": 61.1}, {"member": "Si(NHSiH₃)(OH)₂–NHSiH₃", "note": "Associative.", "ωB97M-V": 64.8, "PBE0-D3(BJ)": 64.1, "r²SCAN-D4": 50.5, "LC-ωPBE-D3(BJ)": 70.8, "ωB97M-V in C-PCM": 67.5}, {"member": "Si(NHSiH₃)₂(OH)–NHSiH₃", "note": "Associative.", "ωB97M-V": 65.1, "PBE0-D3(BJ)": 69.1, "r²SCAN-D4": 54.0, "LC-ωPBE-D3(BJ)": 74.4, "CCSD(T)": 71.2, "ωB97M-V in C-PCM": 64.8}], "agreement": {"margin": 4.0, "all methods": {"on_each_member's_sign": {"agree": 3, "disagree": 0}, "on_each_pair's_order": {"agree": 0, "disagree": 0, "too_close_to_tell": 3}}, "PBE0-D3(BJ) against ωB97M-V": {"on_each_member's_sign": {"agree": 3, "disagree": 0}, "on_each_pair's_order": {"agree": 0, "disagree": 0, "too_close_to_tell": 3}, "mean_difference": -0.367, "mean_absolute_difference_as_percent_of_the_mean_size": 4.7, "mean_absolute_difference_in_changes_between_members_as_percent_of_their_mean_size": null}, "r²SCAN-D4 against ωB97M-V": {"on_each_member's_sign": {"agree": 3, "disagree": 0}, "on_each_pair's_order": {"agree": 0, "disagree": 0, "too_close_to_tell": 3}, "mean_difference": -14.0, "mean_absolute_difference_as_percent_of_the_mean_size": 21.5, "mean_absolute_difference_in_changes_between_members_as_percent_of_their_mean_size": null}, "LC-ωPBE-D3(BJ) against ωB97M-V": {"on_each_member's_sign": {"agree": 3, "disagree": 0}, "on_each_pair's_order": {"agree": 0, "disagree": 0, "too_close_to_tell": 3}, "mean_difference": 6.4, "mean_absolute_difference_as_percent_of_the_mean_size": 9.9, "mean_absolute_difference_in_changes_between_members_as_percent_of_their_mean_size": null}, "ωB97M-V in C-PCM against ωB97M-V": {"on_each_member's_sign": {"agree": 3, "disagree": 0}, "on_each_pair's_order": {"agree": 0, "disagree": 0, "too_close_to_tell": 3}, "mean_difference": -0.433, "mean_absolute_difference_as_percent_of_the_mean_size": 3.4, "mean_absolute_difference_in_changes_between_members_as_percent_of_their_mean_size": null}, "CCSD(T) against ωB97M-V": {"on_each_member's_sign": {"agree": 2, "disagree": 0}, "on_each_pair's_order": {"agree": 0, "disagree": 0, "too_close_to_tell": 1}, "mean_difference": 5.05, "mean_absolute_difference_as_percent_of_the_mean_size": 7.8, "mean_absolute_difference_in_changes_between_members_as_percent_of_their_mean_size": null}}}, {"quantity": "the path's highest free energy above the separate reactants at 25 °C, in kJ/mol", "methods_and_checks": ["Each cluster is a free molecule, whose name gives the bond that breaks after a dash, or as atoms 1 and 2 of its SMILES, and one step's rate isn't a film's etch rate. The functionals' values are def2-TZVPD single points by PySCF 2.15.1, in SMD water unless another continuum is named, on B3LYP-D4's structures, which a learned potential proposed, and with B3LYP-D4's vibrations. Any CCSD(T) is Psi4 1.11's DLPNO, with MP2's correction to the basis limit and ωB97M-V's solvation. The separate reactants are the cluster alone, and the etchant with its waters, each at 1 mol/L but for water, which is pure. Every method's barrier is along the path whose top is the lowest found by ωB97M-V, though it may start from a minimum beside that path, and every method's highest free energy is on that same path, which needn't be the lowest by the other methods. These calculations missed their check against measurements. ωB97M-V's barriers are 13 kJ/mol (17%) off on average for molecules in water, and order 49 of 53 clearly different pairs rightly, but its differences are about as far off as the measured ones are large. Against films' etch rates it's 27 kJ/mol (30%) off for Si, Ge and their compounds, and 44 (54%) too low for metals' oxides. It orders only 24 of 35 clear pairs of films rightly, and wrongly makes nitride faster than silica in dilute HF, and Ge slower than Si in H₂O₂."], "members": [{"member": "Si(OH)₃–NHSiH₃", "ωB97M-V": 64.8, "PBE0-D3(BJ)": 60.4, "r²SCAN-D4": 48.3, "LC-ωPBE-D3(BJ)": 68.7, "CCSD(T)": 68.8, "ωB97M-V in C-PCM": 61.1}, {"member": "Si(NHSiH₃)(OH)₂–NHSiH₃", "ωB97M-V": 64.8, "PBE0-D3(BJ)": 64.1, "r²SCAN-D4": 50.5, "LC-ωPBE-D3(BJ)": 70.8, "ωB97M-V in C-PCM": 67.5}, {"member": "Si(NHSiH₃)₂(OH)–NHSiH₃", "ωB97M-V": 65.1, "PBE0-D3(BJ)": 69.1, "r²SCAN-D4": 54.0, "LC-ωPBE-D3(BJ)": 74.4, "CCSD(T)": 71.2, "ωB97M-V in C-PCM": 64.8}], "agreement": {"margin": 4.0, "all methods": {"on_each_member's_sign": {"agree": 3, "disagree": 0}, "on_each_pair's_order": {"agree": 0, "disagree": 0, "too_close_to_tell": 3}}, "PBE0-D3(BJ) against ωB97M-V": {"on_each_member's_sign": {"agree": 3, "disagree": 0}, "on_each_pair's_order": {"agree": 0, "disagree": 0, "too_close_to_tell": 3}, "mean_difference": -0.367, "mean_absolute_difference_as_percent_of_the_mean_size": 4.7, "mean_absolute_difference_in_changes_between_members_as_percent_of_their_mean_size": null}, "r²SCAN-D4 against ωB97M-V": {"on_each_member's_sign": {"agree": 3, "disagree": 0}, "on_each_pair's_order": {"agree": 0, "disagree": 0, "too_close_to_tell": 3}, "mean_difference": -14.0, "mean_absolute_difference_as_percent_of_the_mean_size": 21.5, "mean_absolute_difference_in_changes_between_members_as_percent_of_their_mean_size": null}, "LC-ωPBE-D3(BJ) against ωB97M-V": {"on_each_member's_sign": {"agree": 3, "disagree": 0}, "on_each_pair's_order": {"agree": 0, "disagree": 0, "too_close_to_tell": 3}, "mean_difference": 6.4, "mean_absolute_difference_as_percent_of_the_mean_size": 9.9, "mean_absolute_difference_in_changes_between_members_as_percent_of_their_mean_size": null}, "ωB97M-V in C-PCM against ωB97M-V": {"on_each_member's_sign": {"agree": 3, "disagree": 0}, "on_each_pair's_order": {"agree": 0, "disagree": 0, "too_close_to_tell": 3}, "mean_difference": -0.433, "mean_absolute_difference_as_percent_of_the_mean_size": 3.4, "mean_absolute_difference_in_changes_between_members_as_percent_of_their_mean_size": null}, "CCSD(T) against ωB97M-V": {"on_each_member's_sign": {"agree": 2, "disagree": 0}, "on_each_pair's_order": {"agree": 0, "disagree": 0, "too_close_to_tell": 1}, "mean_difference": 5.05, "mean_absolute_difference_as_percent_of_the_mean_size": 7.8, "mean_absolute_difference_in_changes_between_members_as_percent_of_their_mean_size": null}}}]}